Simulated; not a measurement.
{"formula": "FrK2TaTe4", "space_group": "I-42m", "property": "orbital make-up of the electronic states", "method": {"name": "r²SCAN+rVV10, with Löwdin's projections of the states", "program": "our DFT code", "known_error": "In our tests on 61 crystals, our DFT code and VASP agreed within 0.05 eV on a centre and 1 point on a share nine times in ten, but another choice of orbitals often changes a share by 10 to 60% of itself, and typically moves a centre by 0.1 eV, or by 0.3 for an early metal's d and 0.7 for a metal's p."}, "notes": ["Our DFT code projects the states on free atoms' orbitals, made orthogonal by Löwdin's method, and our own script averages over energy, so counts and shares are approximate.", "A shell's centre is the mean energy of the middle 80% of its filled states, over all its element's atoms, and its marks are the means around their 10% and 90% points. Its count includes its share of the bonds, so a formally empty shell has one too.", "Energies are from the valence-band top, and states are counted down to −17 eV. A shell may have gaps between its marks, so its centre is a mean and needn't be a level. Weight in a distant band can pull a mark far out, and the centre too.", "The shares of the highest filled and the lowest empty state are means over any states that are degenerate with them. Those within 0.3 eV can differ, since a flatter band nearby can outweigh that state.", "The rest of the states lies in shells that aren't named, such as most elements' outer s, or in no orbital, as between the atoms. Most metals' empty p shells aren't projected on, so their neighbours' counts and shares take in part of that weight.", "These states are calculated without spin–orbit coupling, which would split Ta 5d and Te 5p.", "The remaining notes are on the crystal's structure and ground state.", "Nearly all the compounds of Fr from which the hull is built are copies of like elements' compounds, so a missing competing phase is likelier than usual.", "The gap in r²SCAN+rVV10 is typically 20 to 30% too narrow, by our tests."], "structure": {"cell": {"a": 8.48, "c": 9.287}, "sites": [["Fr", "2a", 0, 0, 0], ["K", "4c", 0, 0.5, 0], ["Ta", "2b", 0, 0, 0.5], ["Te", "8i", 0.1791, 0.1791, 0.3378]], "relaxed_in": "r²SCAN+rVV10", "starting_structure": "a guess, made by putting other elements into another crystal's structure, with its cell estimated from like compounds, by learned potentials and a fit to DFT's volumes"}, "values": {"filled_shells": {"K 3p": {"electrons_per_atom": 6.0, "centre_eV": -13.91, "lower_mark_eV": -14.0, "upper_mark_eV": -13.9}, "Ta 5d": {"electrons_per_atom": 3.7, "centre_eV": -1.89, "lower_mark_eV": null, "upper_mark_eV": -1.3}, "Te 5s": {"electrons_per_atom": 1.8, "centre_eV": -10.01, "lower_mark_eV": -10.4, "upper_mark_eV": -8.9}, "Te 5p": {"electrons_per_atom": 4.8, "centre_eV": -1.42, "lower_mark_eV": -2.6, "upper_mark_eV": -0.5}}, "shares_within_0.3_eV_of_the_valence_band_top_percent": {"Te 5p": 96, "Ta 5d": 1, "the rest": 2}, "shares_within_0.3_eV_of_the_conduction_band_bottom_percent": {"Ta 5d": 64, "Te 5p": 15, "Te 5s": 1, "the rest": 20}, "shares_of_the_highest_filled_state_percent": {"Te 5p": 99, "the rest": 1}, "shares_of_the_lowest_empty_state_percent": {"Ta 5d": 68, "Te 5p": 8, "the rest": 24}}, "ground_state": {"method": "r²SCAN+rVV10", "program": "our DFT code", "energy_above_hull_meV_per_atom": 15, "magnetic_order": "none"}, "notes_on_the_results": {"notes": ["Part of Ta 5d lies far down, among the s bands, which pull its lower mark down to −5.4 eV, so that isn't given as a value.", "The highest energy at which K 3p holds most of the states is −13.84 eV, and the next band begins 3.25 eV above that."]}, "run_times": {"this_property": ["Our DFT code, r²SCAN+rVV10 single point with density of states (8 atoms, 5×5×5 k-mesh, 10×10×10 k-mesh for the density of states): 30 s on 16 vCPUs (AMD EPYC)."]}}